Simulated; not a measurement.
{"series": "Adsorption of the hydrides of Si, P, S and Cl on diamond(100)-(2×1), with one H on each dimer atom", "what_changes": "the element", "about": "These values are gathered from the members' own records, and the series may have further members that aren't given here. A pair of members is compared in the methods that have both. The methods disagree on it if two put it in opposite orders, each by more than any stated margin, and it's otherwise too close to tell if one is within that margin. Signs are counted likewise. A percentage is null where the mean size is within the margin. Agreement between methods doesn't show that they're right.", "quantities": [{"quantity": "adsorption energy, in eV", "methods_and_checks": ["Plane-wave PAW DFT, with one adsorbate in a periodic slab's cell. A learned potential proposed the poses, r²SCAN+rVV10 relaxed the best, and the other functionals took its lowest structure, which they relaxed again on metals and left as it was elsewhere, so another form may be lower in them. Each value is for the lowest structure found in which the adsorbate stays whole, counted from the clean slab and the free adsorbate, and is negative for binding. A member that reacted in every start, or in effect in its lowest structure, is missing. Reactions weren't searched for and no barrier was calculated, so a member with no remark on a lower product may be only metastable too. Members can also differ in their cell, as each one's coverage shows, and unlike surfaces in their slab's thickness and in how fully they're ended."], "members": [{"member": "SiH4", "note": "1.0 per nm²; no bond to the surface; its class is unchecked against measurements", "r²SCAN+rVV10": -0.17, "rev-vdW-DF2": -0.16, "RPBE-D3": -0.16, "HSE06-D3": -0.21, "ωB97M-V": -0.21}, {"member": "PH3", "note": "1.0 per nm²; no bond to the surface; its class is unchecked against measurements", "r²SCAN+rVV10": -0.17, "rev-vdW-DF2": -0.15, "RPBE-D3": -0.16, "HSE06-D3": -0.19, "ωB97M-V": -0.19}, {"member": "H2S", "note": "1.0 per nm²; no bond to the surface; its class is unchecked against measurements", "r²SCAN+rVV10": -0.16, "rev-vdW-DF2": -0.14, "RPBE-D3": -0.17, "HSE06-D3": -0.18, "ωB97M-V": -0.18}, {"member": "HCl", "note": "1.0 per nm²; no bond to the surface; its class is unchecked against measurements", "r²SCAN+rVV10": -0.17, "rev-vdW-DF2": -0.14, "RPBE-D3": -0.18, "HSE06-D3": -0.17, "ωB97M-V": -0.17}], "agreement": {"margin": 0.05, "all methods": {"on_each_member's_sign": {"agree": 4, "disagree": 0}, "on_each_pair's_order": {"agree": 0, "disagree": 0, "too_close_to_tell": 6}}, "rev-vdW-DF2 against r²SCAN+rVV10": {"on_each_member's_sign": {"agree": 4, "disagree": 0}, "on_each_pair's_order": {"agree": 0, "disagree": 0, "too_close_to_tell": 6}, "mean_difference": 0.02, "mean_absolute_difference_as_percent_of_the_mean_size": 11.9, "mean_absolute_difference_in_changes_between_members_as_percent_of_their_mean_size": null}, "RPBE-D3 against r²SCAN+rVV10": {"on_each_member's_sign": {"agree": 4, "disagree": 0}, "on_each_pair's_order": {"agree": 0, "disagree": 0, "too_close_to_tell": 6}, "mean_difference": 0.0, "mean_absolute_difference_as_percent_of_the_mean_size": 6.0, "mean_absolute_difference_in_changes_between_members_as_percent_of_their_mean_size": null}, "HSE06-D3 against r²SCAN+rVV10": {"on_each_member's_sign": {"agree": 4, "disagree": 0}, "on_each_pair's_order": {"agree": 0, "disagree": 0, "too_close_to_tell": 6}, "mean_difference": -0.02, "mean_absolute_difference_as_percent_of_the_mean_size": 11.9, "mean_absolute_difference_in_changes_between_members_as_percent_of_their_mean_size": null}, "ωB97M-V against r²SCAN+rVV10": {"on_each_member's_sign": {"agree": 4, "disagree": 0}, "on_each_pair's_order": {"agree": 0, "disagree": 0, "too_close_to_tell": 6}, "mean_difference": -0.02, "mean_absolute_difference_as_percent_of_the_mean_size": 11.9, "mean_absolute_difference_in_changes_between_members_as_percent_of_their_mean_size": null}}}]}